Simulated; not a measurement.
{"formula": "FrCeAuTe3", "space_group": "Cmcm", "property": "orbital make-up of the electronic states", "method": {"name": "r²SCAN+rVV10, with Löwdin's projections of the states", "program": "our DFT code", "known_error": "In our tests on 61 crystals, our DFT code and VASP agreed within 0.05 eV on a centre and 1 point on a share nine times in ten, but another choice of orbitals often changes a share by 10 to 60% of itself, and typically moves a centre by 0.1 eV, or by 0.3 for an early metal's d and 0.7 for a metal's p."}, "notes": ["Our DFT code projects the states on free atoms' orbitals, made orthogonal by Löwdin's method, and our own script averages over energy, so counts and shares are approximate.", "A shell's centre is the mean energy of the middle 80% of its filled states, over all its element's atoms, and its marks are the means around their 10% and 90% points. Its count includes its share of the bonds, so a formally empty shell has one too.", "Energies are from the valence-band top, and states are counted down to −12 eV, or −17 for Ce 5d, Te 5s and Te 5p. A shell may have gaps between its marks, so its centre is a mean and needn't be a level. Weight in a distant band can pull a mark far out, and the centre too.", "The shares of the highest filled and the lowest empty state are means over any states that are degenerate with them. Those within 0.3 eV can differ, since a flatter band nearby can outweigh that state.", "The rest of the states lies in shells that aren't named, such as most elements' outer s, or in no orbital, as between the atoms. Most metals' empty p shells aren't projected on, so their neighbours' counts and shares take in part of that weight.", "The d shell of Ce is wide enough to take in part of the neighbours' states, so its weight in the filled states can be too high.", "These states are calculated without spin–orbit coupling, which would split Au 5d, Ce 4f and Te 5p.", "The remaining notes are on the crystal's structure and ground state.", "Nearly all the compounds of Fr from which the hull is built are copies of like elements' compounds, so a missing competing phase is likelier than usual.", "r²SCAN leaves the 4f electron of trivalent Ce at the Fermi level, which can make an insulator a metal. A partly filled 4f shell has several states in r²SCAN, and a calculation can end in one that is up to 0.1 eV per atom above the lowest.", "Without spin–orbit coupling, a narrow gap in r²SCAN+rVV10 of a compound of Sb, Te, Hg or Tl can be too wide as well as too narrow.", "With spin–orbit coupling a gap in r²SCAN+rVV10 is usually too narrow, so it needn't be nearer the real one than the gap without."], "caution": "The crystal's structure or ground state is in some doubt; see the notes after the results.", "values": {"filled_shells": {"Ce 5d": {"electrons_per_atom": 2.3, "centre_eV": null, "lower_mark_eV": null, "upper_mark_eV": -1.0}, "Ce 4f": {"electrons_per_atom": 1.1, "centre_eV": -0.71, "lower_mark_eV": -1.7, "upper_mark_eV": -0.2}, "Au 5d": {"electrons_per_atom": 9.7, "centre_eV": -3.9, "lower_mark_eV": -4.5, "upper_mark_eV": -1.6}, "Te 5s": {"electrons_per_atom": 1.7, "centre_eV": -10.67, "lower_mark_eV": -11.1, "upper_mark_eV": -8.3}, "Te 5p": {"electrons_per_atom": 4.5, "centre_eV": -2.02, "lower_mark_eV": -4.4, "upper_mark_eV": -0.6}}, "shares_within_0.3_eV_of_the_valence_band_top_percent": {"Te 5p": 49, "Ce 4f": 31, "Au 5d": 14, "Ce 5d": 4, "the rest": 2}, "shares_within_0.3_eV_of_the_conduction_band_bottom_percent": {"Ce 4f": 96, "Te 5p": 2, "Ce 5d": 1, "the rest": 1}, "shares_of_the_highest_filled_state_percent": {"Ce 4f": 50, "Te 5p": 38, "Au 5d": 11, "the rest": 1}, "shares_of_the_lowest_empty_state_percent": {"Ce 4f": 99, "the rest": 1}}, "structure": {"cell": {"a": 4.436, "b": 17.082, "c": 11.468}, "sites": [["Fr", "4c", 0, 0.2519, 0.25], ["Ce", "4a", 0, 0, 0], ["Au", "4c", 0, 0.5373, 0.25], ["Te", "4c", 0, 0.9371, 0.25], ["Te", "8f", 0, 0.3771, 0.5481]], "relaxed_in": "r²SCAN+rVV10", "starting_structure": "a guess, made by putting other elements into another crystal's structure, with its cell estimated from like compounds, by learned potentials and a fit to DFT's volumes"}, "ground_state": {"method": "r²SCAN+rVV10", "program": "our DFT code", "energy_above_hull_meV_per_atom": 5, "magnetic_order": "none"}, "notes_on_the_results": {"notes": ["Part of Ce 5d lies far down, among the s bands, which pull its lower mark down to −9.3 eV, and can pull its centre too, which comes out at −2.83 eV, so neither is given as a value.", "The remaining notes are on the crystal's structure and ground state.", "Its Ce comes out tetravalent, with no moment, which is doubtful in a compound without N, O, F or Cl: in our tests Ce was trivalent in all 30 such compounds that had a gap and a measured structure, though most of their formulas ask for that. So the real crystal, if it exists, may have moments on Ce, and then a narrower gap or none, whatever the method's usual error."]}, "run_times": {"this_property": ["Our DFT code, r²SCAN+rVV10 single point with density of states (12 atoms, 147 k-points, 845-point k-mesh for the density of states): 1.7 min on 16 vCPUs (Intel Xeon)."]}}